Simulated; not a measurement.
{"formula": "KAu3Si2", "space_group": "C2/m", "property": "orbital make-up of the electronic states", "method": {"name": "r²SCAN, with Löwdin's projections of the states", "program": "our DFT code", "known_error": "In our tests on 61 crystals, our DFT code and VASP agreed within 0.05 eV on a centre and 1 point on a share nine times in ten, but another choice of orbitals often changes a share by 10 to 60% of itself, and typically moves a centre by 0.1 eV, or by 0.3 for an early metal's d and 0.7 for a metal's p."}, "notes": ["Our DFT code projects the states on free atoms' orbitals, made orthogonal by Löwdin's method, and our own script averages over energy, so counts and shares are approximate.", "A shell's centre is the mean energy of the middle 80% of its filled states, over all its element's atoms, and its marks are the means around their 10% and 90% points. Its count includes its share of the bonds, so a formally empty shell has one too.", "Energies are from the Fermi level, and states are counted down to −12 eV, or −17 for K 3p and Si 3p. A shell may have gaps between its marks, so its centre is a mean and needn't be a level. Weight in a distant band can pull a mark far out, and the centre too.", "Densities of states are of both spins, and are converged to about 5%, except beside narrow peaks and in dips. Those at the Fermi level are averaged over about 0.1 eV, so beside a steep edge they take in its tail.", "The empty d shell of K isn't projected on, though those of Ca, Sr and Ba are. So the other atoms' figures take in part of that weight, and can read up to about a fifth higher than they would beside one of those three.", "These states are calculated without spin–orbit coupling, which would split Au 5d."], "caution": "Some of these results are doubtful; see the notes after them.", "values": {"filled_shells": {"K 3p": {"electrons_per_atom": 6.0, "centre_eV": -14.94, "lower_mark_eV": -15.0, "upper_mark_eV": -14.9}, "Au 5d": {"electrons_per_atom": 9.6, "centre_eV": -5.14, "lower_mark_eV": -7.0, "upper_mark_eV": -3.8}, "Si 3p": {"electrons_per_atom": 3.1, "centre_eV": -3.82, "lower_mark_eV": -7.6, "upper_mark_eV": -0.8}}, "states_at_the_fermi_level_per_eV_per_atom": 0.11, "mean_states_per_eV_per_atom_in_ranges_from_the_fermi_level": {"−1.5 to 0 eV": 0.27, "−0.3 to 0 eV": 0.11, "0 to 0.3 eV": 0.16, "0 to 1.5 eV": 0.24}, "shares_at_the_fermi_level_percent": {"Si 3p": 49, "Au 5d": 7, "the rest": 44}, "states_at_the_fermi_level_per_eV_per_atom_of_its_element": {"Au 5d": 0.015, "Si 3p": 0.16}}, "structure": {"cell": {"a": 12.52, "b": 4.68, "c": 4.852, "beta": 108.04}, "sites": [["K", "2a", 0, 0, 0], ["Au", "2d", 0, 0.5, 0.5], ["Au", "4i", 0.2459, 0, 0.8297], ["Si", "4i", 0.2972, 0, 0.3827]], "relaxed_in": "r²SCAN", "starting_structure": "a guess, made by putting other elements into another crystal's structure, and relaxing or resizing it with learned potentials"}, "ground_state": {"method": "r²SCAN", "program": "our DFT code", "energy_above_hull_meV_per_atom": 5, "magnetic_order": "none"}, "notes_on_the_results": {"notes": ["Within 1.5 eV of the Fermi level the density of states, per eV and atom and averaged over about 0.1 eV, is highest (0.41) at −1.10 eV. Within 1.5 eV of the Fermi level it is lowest (0.080) at −0.05 eV.", "The rest of the states lies in shells that aren't named, such as most elements' outer s, or in no orbital, as between the atoms. At the Fermi level it is so large that the named shells are a poor description. Most metals' empty p shells aren't projected on, so their neighbours' counts and shares take in part of that weight.", "The remaining notes are on the crystal's structure and ground state.", "Spin–orbit coupling takes the ground state's density of states at the Fermi level from 0.11 to 0.09 per eV per atom."]}, "run_times": {"this_property": ["Our DFT code, r²SCAN single point with density of states (6 atoms, 8×8×8 k-mesh, 3,150-point k-mesh for the density of states): 15 s on 16 vCPUs (AMD EPYC)."]}}